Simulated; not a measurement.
{"formula": "La3ZnAl2", "space_group": "P4/mmm", "property": "plasma frequency and Fermi velocity", "method": {"name": "r²SCAN", "program": "The DFT code and BoltzTraP2 26.3.1", "known_error": "In our tests on 28 metals, its plasma frequencies missed the measured ones by 13% in the median and were mostly too high, most of all in the magnets Fe and FeSn, at 1.7 and 2.6 times the measured."}, "notes": ["BoltzTraP2 interpolated the bands from 140 irreducible k-points. The sums over the Fermi surface are at 300 K, without spin–orbit coupling. The plasma frequency is Drude's, unscreened. All electrons are taken to have one mean free path λ, which isn't calculated. Correlations that make electrons heavier are left out."], "values": {"plasma_frequency_eV": 3.18, "rms_fermi_velocity_1e5_m_per_s": 3.92, "resistivity_times_mean_free_path_1e-16_ohm_m2": 22.6, "lowest_plasma_frequency_eV": 3.08, "highest_plasma_frequency_eV": 3.38, "resistivity_times_mean_free_path_along_best_axis_1e-16_ohm_m2": 19.8, "resistivity_times_mean_free_path_along_worst_axis_1e-16_ohm_m2": 24.4}, "structure": {"cell": {"a": 3.744, "c": 11.693}, "sites": [["La", "1a", 0, 0, 0], ["La", "2g", 0, 0, 0.3371], ["Zn", "1d", 0.5, 0.5, 0.5], ["Al", "2h", 0.5, 0.5, 0.1719]], "relaxed_in": "r²SCAN", "starting_structure": "a guess, made by putting other elements into a known structure and scaling its cell"}, "ground_state": {"method": "r²SCAN", "program": "dft", "energy_above_hull_meV_per_atom": 58, "magnetic_order": "none"}, "notes_on_the_results": {"notes": ["The plasma frequency is 3.08 eV in the ab plane and 3.38 along c, with a root mean square of 3.18. On their own k-mesh, these sums have 0.69 states per eV and atom at the Fermi level.", "The resistivity times λ is 24.4 × 10⁻¹⁶ Ω m² in the ab plane and 19.8 along c, with a harmonic mean of 22.6."]}, "run_times": {"this_property": ["r²SCAN single point with band energies, 2 runs (6 atoms, 288 k-points): 11 s (bands at 60 k-points) and 14 s (bands at 140 k-points) on 4 vCPUs (AMD EPYC).", "r²SCAN single point with band energies (6 atoms, 288 k-points, bands at 320 k-points): 11 s on 16 vCPUs (AMD EPYC).", "BoltzTraP2, band interpolation and Boltzmann transport, 2 runs (6 atoms, 7 bands): 6 s (60 irreducible k-points) and 6 s (140 irreducible k-points) on 4 vCPUs (AMD EPYC).", "Together these used 5.4 vCPU-minutes."]}}